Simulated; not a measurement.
{"property": "ideal shear strength", "host": "BP", "host_structure": "zinc-blende", "load": "shear on (1 1 1) along [1 1 -2]", "series": ["Ideal strengths of zinc-blende BP", "The ideal strength of zinc-blende crystals in shear on (1 1 1) along [1 1 -2]"], "definition": "The crystal's (1 1 1) planes, whose normal is z, are sheared evenly towards [1 1 -2], which is x, with its atoms and the other five stresses relaxed. The ideal strength is the first peak of the true stress against the engineering strain, along a path that keeps the cell's periodicity and the symmetry that the load leaves. It is an upper bound for a crystal with no defects, and real ones usually fail far below it.", "method": "r²SCAN, PBEsol and RPBE each relaxed the crystal and followed its own path, in VASP 6.6.1 (a patched build), in a cell of 2 atoms with 10,648 k-points and Gaussian smearing of 0.1 eV. All values are from plane waves to 600 eV and the PAW datasets B_GW and P_h. Stresses were corrected for the basis's Pulay stress. An optimiser of ours relaxed whatever the load's symmetry leaves free, until what was left should change the stress by about 1% or 0.02 GPa, though a point, even the peak, can be some 6% high where the crystal is about to give way. The highest point was then nudged, within that symmetry, and relaxed again more tightly. A fall of under 2% or 0.03 GPa isn't counted as a peak. The peak is the highest calculated point, so its strain can be off by half a step, and its stress can be about 2% low. HSE06 is a single point at r²SCAN's peak, on 216 k-points. Its stress is the slope of its energy along that path, with r²SCAN's change to the finer mesh added, so it only estimates its own peak. The runs had no spin, and at the highest stress a start from parallel moments found no lower state. r²SCAN's path was tested near its highest stress, and further back if it was unstable there. The test took the phonons by finite displacements (Phonopy), at the 16 wavevectors of a supercell of 32 atoms with 108 k-points, and long waves in every direction from the elastic constants under that stress. It misses instabilities at other wavevectors, and any that has healed by that strain. Wavevectors are in the conventional cell's reciprocal vectors. Gaps are those on the k-mesh. There is no spin–orbit coupling, zero-point motion or temperature.", "known_errors": "On the cases calculated so far, the main method missed its check against published measurements, most of them taken from abstracts or at second hand: a crystal's lowest limit in shear differed from the stress at an indenter's first pop-in by 38% (1.9 GPa) at the median of 22 crystals, and was the higher in 12, and the order was right in 83% of the pairs whose measurements differ by over 30%. In a sample of cases, a finer k-mesh with less smearing moved most peaks by under 1%, but several metals' by up to 7%. Where a curve pauses, the mesh can also decide whether that pause counts as the first peak, and so change the value severalfold. Single points in a second code, our DFT code, on the same structures gave most peak stresses within 2%, and all over 1 GPa within 6%. Where PBEsol's peak was estimated in the same way as HSE06's, as a test, it missed that functional's own by 1% at the median, but by over 10% in a few cases.", "doubts": ["Some of these results are doubtful; see the notes after them."], "peak_stress_GPa": {"r2SCAN": 29.4, "PBEsol": 26.2, "RPBE": 26.4, "HSE06": 29.2}, "agreement": "The methods span 3.2 GPa, or 12% of their mean size.", "strain_at_the_peak_percent": {"r2SCAN": 42.0, "PBEsol": 49.0, "RPBE": 46.4}, "how_the_path_ends": {"r2SCAN and PBEsol": "The stress passes through a smooth peak.", "RPBE": "The stress falls steeply or the crystal gives way between the peak and a strain of 47.2%."}, "earlier_instability": "In r²SCAN no tested phonon or long wave is clearly unstable at a strain of 38.5%, where the stress is 97% of its highest.", "peak_stress_over_modulus_under_this_load_r2SCAN": 0.185, "unstrained_crystal": {"space_group": "F-43m (216)", "conventional_cell_to_which_the_indices_refer": {"r2SCAN": {"a_ang": 4.535}, "PBEsol": {"a_ang": 4.521}, "RPBE": {"a_ang": 4.572}}, "modulus_under_this_load_from_the_elastic_constants_r2SCAN_GPa": 159, "the_same_from_a_parabola_through_the_path's_first_three_points_r2SCAN_GPa": 160, "structure_r2SCAN": {"cell_ang": [[-0.926, 1.603, 2.618], [-0.926, -1.603, 2.618], [1.851, 0.0, 2.618]], "atoms_ang": ["B 0.000 0.000 0.000", "P 0.000 0.000 1.964"]}}, "path_r2SCAN": {"columns": ["strain_percent", "stress_GPa", "energy_meV_per_atom", "volume_change_percent", "strain_along_z_percent", "the_B–P_bond_that_stretches_most_ang", "gap_eV"], "rows": ["0.0 | 0.0 | 0.0 | 0.0 | 0.0 | 1.964 | 1.41", "1.4 | 2.2 | 1.1 | 0.0 | 0.0 | 1.968 | 1.24", "3.5 | 5.35 | 6.9 | 0.0 | 0.0 | 1.975 | 0.96", "7.0 | 10.2 | 26.9 | 0.0 | 0.2 | 1.987 | 0.49", "10.5 | 14.6 | 58.9 | 0.1 | 0.3 | 1.999 | 0.0", "14.0 | 18.1 | 101.2 | 0.1 | 0.5 | 2.011 | 0.0", "17.5 | 20.7 | 151.7 | -0.1 | 0.7 | 2.019 | 0.0", "21.0 | 22.9 | 208.6 | -0.3 | 0.9 | 2.027 | 0.0", "24.5 | 24.5 | 270.3 | -0.5 | 1.0 | 2.037 | 0.0", "28.0 | 25.8 | 336.1 | -0.8 | 1.1 | 2.045 | 0.0", "31.5 | 26.7 | 404.4 | -1.1 | 1.2 | 2.055 | 0.0", "35.0 | 27.6 | 475.2 | -1.5 | 1.3 | 2.067 | 0.0", "38.5 | 28.5 | 547.5 | -1.8 | 1.3 | 2.081 | 0.0", "42.0 | 29.4 | 622.3 | -2.2 | 1.4 | 2.106 | 0.0", "45.5 | 29.2 | 695.1 | -2.2 | 1.6 | 2.18 | 0.0", "46.4 | 28.3 | 708.8 | -1.8 | 1.9 | 2.229 | 0.0", "47.2 | 25.8 | 713.6 | -0.5 | 2.3 | 2.311 | 0.0"]}, "tests_of_stability_r2SCAN": {"columns": ["strain_percent", "lowest_phonon", "stiffness_of_the_softest_long_wave_GPa"], "rows": ["38.5 | 5.99 THz at q = (0, 0.5, -0.5) | 26.3"]}, "path_PBEsol_strain_percent_and_stress_GPa": "0.0 0.0; 1.4 2.04; 3.5 4.95; 7.0 9.45; 10.5 13.3; 14.0 16.2; 17.5 18.5; 21.0 20.1; 24.5 21.5; 28.0 22.4; 31.5 23.3; 35.0 23.8; 38.5 24.8; 42.0 25.5; 45.5 26.1; 49.0 26.2; 50.7 26.0; 52.5 21.7", "path_RPBE_strain_percent_and_stress_GPa": "0.0 0.0; 1.4 2.0; 3.5 4.88; 7.0 9.34; 10.5 13.3; 14.0 16.5; 17.5 18.9; 21.0 20.8; 24.5 22.1; 28.0 23.2; 31.5 23.9; 35.0 24.6; 38.5 25.4; 42.0 26.0; 45.5 26.3; 46.4 26.4; 47.2 25.1", "at_the_highest_stress_r2SCAN": {"space_group": "Cm (8)", "stresses_xx_yy_zz_yz_xz_xy_GPa_tension_positive": [0.0, -0.05, 0.04, 0.0, 29.4, 0.0], "bonds_in_the_cell_with_their_lengths_unstrained_and_here_ang": ["1 B–P: 1.96 to 2.11", "1 B–P: 1.96 to 2.09", "2 B–P: 1.96 to 1.92"], "structure": {"cell_ang": [[0.225, 1.637, 2.654], [0.225, -1.637, 2.654], [2.849, 0.0, 2.654]], "atoms_ang": ["B -0.029 0.000 0.046", "P 0.854 0.000 1.944"]}}, "gaps_there_on_HSE06's_mesh_eV": {"HSE06": 0.0, "r2SCAN": 0.0}, "notes_on_the_results": {"doubts": ["The peak is far out, so a distortion that the path forbids may well set in much earlier."]}, "run_times": ["r²SCAN relaxation of the crystal, in VASP (2 atoms): 64 s on 16 vCPUs (AMD EPYC).", "r²SCAN relaxations along the path, in VASP, 3 runs (2 atoms): 1,231 to 1,527 s each on 16 vCPUs (AMD EPYC).", "r²SCAN single point at the peak, and a trial of moments, in VASP (2 atoms): 334 s on 16 vCPUs (AMD EPYC).", "HSE06 single point at the peak, in VASP (2 atoms): 51 s on 32 vCPUs (AMD EPYC).", "r²SCAN single point at the peak, in VASP (2 atoms): 9 s on 16 vCPUs (Intel Xeon).", "r²SCAN phonons and stiffness of the unstrained crystal, in VASP (32 atoms): 982 s on 32 vCPUs (Intel Xeon).", "r²SCAN phonons and stiffness of the strained crystal, in VASP (32 atoms): 2,028 s on 32 vCPUs (AMD EPYC).", "PBEsol relaxation of the crystal, in VASP (2 atoms): 12 s on 16 vCPUs (AMD EPYC).", "PBEsol relaxations along the path, in VASP (2 atoms): 943 s on 16 vCPUs (Intel Xeon).", "RPBE relaxation of the crystal, in VASP (2 atoms): 17 s on 16 vCPUs (AMD EPYC).", "RPBE relaxations along the path, in VASP, 2 runs (2 atoms): 194 to 1,431 s each on 16 vCPUs (AMD EPYC, Intel Xeon)."]}